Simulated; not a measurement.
{"formula": "WNi12In3", "space_group": "P4/mmm", "property": "plasma frequency and Fermi velocity", "method": {"name": "r²SCAN", "program": "The DFT code and BoltzTraP2 26.3.1", "known_error": "In our tests on 28 metals, its plasma frequencies missed the measured ones by 13% in the median and were mostly too high, most of all in the magnets Fe and FeSn, at 1.7 and 2.6 times the measured."}, "notes": ["BoltzTraP2 interpolated the bands from 670 irreducible k-points. The sums over the Fermi surface are at 300 K, without spin–orbit coupling. The plasma frequency is Drude's, unscreened. All electrons are taken to have one mean free path λ, which isn't calculated. Correlations that make electrons heavier are left out.", "These are the figures of the magnetic order that is given, and can change much with that order."], "caution": "The crystal's structure or ground state is in some doubt; see the notes after the results.", "values": {"plasma_frequency_eV": 2.13, "rms_fermi_velocity_1e5_m_per_s": 2.25, "resistivity_times_mean_free_path_1e-16_ohm_m2": 30.8, "lowest_plasma_frequency_eV": 1.33, "highest_plasma_frequency_eV": 2.43, "resistivity_times_mean_free_path_along_best_axis_1e-16_ohm_m2": 23.8, "resistivity_times_mean_free_path_along_worst_axis_1e-16_ohm_m2": 75.3, "spin_polarisation_of_current_percent": 21}, "structure": {"cell": {"a": 3.669, "c": 14.672}, "sites": [["W", "1a", 0, 0, 0], ["Ni", "1c", 0.5, 0.5, 0], ["Ni", "1d", 0.5, 0.5, 0.5], ["Ni", "2h", 0.5, 0.5, 0.2441], ["Ni", "4i", 0, 0.5, 0.1153], ["Ni", "4i", 0, 0.5, 0.3736], ["In", "1b", 0, 0, 0.5], ["In", "2g", 0, 0, 0.2481]], "relaxed_in": "r²SCAN", "starting_structure": "a guess, made by putting other elements into a known structure and scaling its cell"}, "ground_state": {"method": "r²SCAN", "program": "dft", "energy_above_hull_meV_per_atom": 38, "magnetic_order": "ferromagnetic", "kind_of_order_is_decided_in_this_method": false}, "notes_on_the_results": {"notes": ["The plasma frequency is 2.43 eV in the ab plane and 1.33 along c, with a root mean square of 2.13.", "The resistivity times λ is 23.8 × 10⁻¹⁶ Ω m² in the ab plane and 75.3 along c, with a harmonic mean of 30.8.", "The mean plasma frequency is 1.65 eV for the majority spin and 1.34 eV for the minority spin, which add in squares. In these sums the two spins have 0.09 and 0.33 states per eV and atom, with root-mean-square velocities of 3.70 and 1.61 × 10⁵ m/s. With one relaxation time, the current's spin polarisation is 21%, in favour of the majority spin.", "The remaining notes are on the crystal's structure and ground state.", "The magnetic order is undecided, since the lowest states are too close to rank with confidence. DFT often gives a metal weak moments that the real one lacks, so this one's may not be real."]}, "run_times": {"this_property": ["r²SCAN single point with band energies, 12 runs (16 atoms, 1,296 k-points, spin-polarised): from 72 s (bands at 224 k-points) to 2.1 min (bands at 160 k-points) on 16 vCPUs (Intel Xeon), summing to 20 min.", "BoltzTraP2, band interpolation and Boltzmann transport, 4 runs (16 atoms, 25 bands): from 6 s (110 irreducible k-points) to 10 s (670 irreducible k-points) on 4 vCPUs (AMD EPYC), summing to 31 s.", "Together these used 5.5 vCPU-hours."]}}